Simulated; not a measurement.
{"material": "Fm-3m SrF₂(111) on F-43m BeSe(110)", "family": "junctions of semiconductors and insulators", "design": {"substrate": "BeSe", "film": "SrF2", "fit": 1}, "method": "One abrupt interface between two stoichiometric slabs in vacuum, at 0 K, with the film strained to the substrate. Indices are on the axes of each space group's standard setting. Each crystal was relaxed beforehand in r²SCAN+rVV10 in VASP. The learned potential PET-MAD ranked its faces and endings, and with D3 chose the arrangement, and but for magnetic metals and some other magnets set the film's thinning and inner displacements and each slab's far face, which DFT holds as they are. r²SCAN+rVV10 in our DFT code (PAW, 480 eV, dipole correction) relaxed up to 6 Å on each side of the interface, and the same atoms of each slab alone, for up to three pairs of endings. The values are those of the pair with the highest work of separation less the cost of its two cuts, which is the potential's less what the bare slabs gain in DFT. Band edges are those of the unstrained bulk crystals in HSE06, plus any spin–orbit shift from r²SCAN in VASP, lined up by the atoms' potentials in each slab's middle, and followed to the interface along any field there.", "check_against_measurements": {"summary": "The valence offsets were compared with published measurements on 103 pairs, whatever face was measured, and the conduction offsets on 40, many of them derived from measured gaps. They were 0.91 and 0.93 eV off (root mean square). Half of the valence offsets were within 0.38 eV, but 19 missed by over 1 eV, and the worst by 3.9 eV. Sorted afterwards, those with a face that is said to be made neutral by a partly filled plane, or with a warning of a field, did no better than predicting no change, and those with a gap of over 6 eV were about 1.2 eV off. The work and the dipole are unchecked. About a fifth of the library was added after this comparison: most of its magnets, ordered alloys and semimetals, every crystal of over 24 atoms, and those with Pr, Nd or a noble gas.", "properties": {"valence offset": {"bar": "missed, with a mean error in a change of 0.92 eV, against a bar of 0.35 and 1.76 for predicting no change", "least_change_taken_as_resolved": "0.95 eV"}, "conduction offset": {"bar": "missed, with a mean error in a change of 0.70 eV, against a bar of 0.35 and 1.42 for predicting no change", "least_change_taken_as_resolved": "0.95 eV"}}}, "known_limit": "Our DFT code often warns that a k-mesh, which is shifted off Γ, lacks the crystal's symmetry. For 107 bulk crystals with that warning, the HSE06 gaps were within 0.1 eV of VASP's. Its effect on the slabs is untested.", "warnings": ["Nothing tests how far the two crystals would react in time, or whether this interface could be grown. Other faces, endings or oxygen contents can give very different values."], "caution": "Some of these results are doubtful; see the notes after them.", "substrate": {"formula": "BeSe", "space_group": "F-43m", "lattice_lengths_A": [5.156, 5.156, 5.156], "face": "(110)", "cells_in_the_ending": 1, "outer_planes_before_relaxing": "BeSe, BeSe at 1.8 Å", "on_the_relaxed_bare_face": "each element's outermost atom lies at a depth of 0.0 Å for Se and 0.5 Å for Be", "hse06_gap_eV": 3.34, "r2scan_rvv10_gap_without_spin_orbit_coupling_eV": 3.06, "spin_orbit_coupling_included": true, "bare_ionisation_energy_eV": 6.39, "bare_electron_affinity_eV": 3.05}, "film": {"formula": "SrF2", "space_group": "Fm-3m", "lattice_lengths_A": [5.774, 5.774, 5.774], "face": "(111)", "cells_in_the_ending": 1, "outer_planes_before_relaxing": "F, Sr at 0.8 Å, F at 1.7 Å", "on_the_relaxed_bare_face": "each element's outermost atom lies at a depth of 0.0 Å for F and 0.8 Å for Sr", "note": "The lattice lengths are the unstrained crystal's, and the bare levels the strained film's.", "hse06_gap_eV": 9.07, "r2scan_rvv10_gap_without_spin_orbit_coupling_eV": 7.5, "spin_orbit_coupling_included": true, "bare_ionisation_energy_eV": 9.34, "bare_electron_affinity_eV": 0.27}, "fit": "5 cells of SrF₂(111) on 4 of BeSe(110), with [1-21] along [1-10], in 75.2 Å² and 170 atoms; the film is strained by +3.1% and +1.0% in the plane and −1.7% along its normal", "values": {"valence_offset_eV": -4.82, "conduction_offset_eV": 0.91, "work_of_separation_J_per_m2": 0.92, "shortest_distance_across_A": 1.53, "interface_dipole_eV": -1.87, "alignment": "straddling (type I), with the lower conduction edge in BeSe and the higher valence edge in BeSe"}, "standard_errors": {}, "definitions": {"valence_offset_eV": "The film's valence edge less the substrate's.", "conduction_offset_eV": "The film's conduction edge less the substrate's.", "work_of_separation_J_per_m2": "The energy to part the interface into two relaxed slabs, with the film still strained.", "shortest_distance_across_A": "The shortest distance between an atom of the substrate and one of the film.", "interface_dipole_eV": "How far joining raises the film's levels against the substrate's, from where a common vacuum level puts them."}, "search": ["the learned potential PET-MAD, with D3's dispersion, relaxed 32 placings, and has a work of separation of 1.00 J/m² for this one", "BeSe ends, before relaxing and in one cell of its face, in BeSe, BeSe at 1.8 Å", "SrF₂ ends, before relaxing and in one cell of its face, in F, Sr at 0.8 Å, F at 1.7 Å"], "other_endings": [], "bonding": "shortest distance across 1.53 Å (F–Be, the film's atom first); contacts within 1.17 times their covalent radii and 0.7 Å of both atoms' shortest: F–Be 4.0 per nm² at 1.53–1.57 Å, Sr–Se 6.7 per nm² at 3.01–3.39 Å", "structure": {"cell_A": [[-7.291, 0.0, 0.0], [-3.645, -10.311, 0.0], [0.0, 0.0, 50.4]], "symbols": "Be Se Be Se Be Se Be Se Be Se Be Se Be Se Be Se Be Se Be Se Be Se Be Se Be Se Be Se Be Se Be Se Be Se Be Se Be Se Be Se Be Se Be Se Be Se Be Se Be Se Be Se Be Se Be Se Be Se Be Se Be Se Be Se Be Se Be Se Be Se Be Se Be Se Be Se Be Se Be Se F Sr F F Sr F F Sr F F Sr F F Sr F F Sr F F Sr F F Sr F F Sr F F Sr F F Sr F F Sr F F Sr F F Sr F F Sr F F Sr F F Sr F F Sr F F Sr F F Sr F F Sr F F Sr F F Sr F F Sr F F Sr F F Sr F F Sr F F Sr F F Sr F F Sr F", "substrate_atoms": 80, "positions_from_the_learned_potential_A": [[-5.47, -2.95, 7.53], [-7.29, -3.95, 6.99], [-7.29, -5.14, 8.86], [-5.47, -1.28, 8.93], [-5.47, -2.58, 10.75], [-7.29, -3.88, 10.73], [-7.29, -5.16, 12.55], [-5.47, -1.29, 12.55], [-5.47, -2.58, 14.38], [-7.29, -3.87, 14.38], [-7.29, -5.16, 16.2], [-5.47, -1.29, 16.2], [-5.47, -2.58, 18.02], [-7.29, -3.87, 18.02], [-7.29, -5.16, 19.82], [-5.46, -1.29, 19.86], [-5.5, -2.53, 21.73], [-7.29, -3.85, 21.61], [-7.33, -5.16, 23.39], [-5.49, -1.35, 23.64], [-1.82, -2.95, 7.53], [-3.64, -3.95, 6.99], [-3.64, -5.14, 8.86], [-1.82, -1.28, 8.93], [-1.82, -2.58, 10.75], [-3.64, -3.88, 10.73], [-3.65, -5.16, 12.55], [-1.82, -1.29, 12.55], [-1.82, -2.58, 14.38], [-3.65, -3.87, 14.38], [-3.65, -5.16, 16.2], [-1.82, -1.29, 16.2], [-1.82, -2.58, 18.02], [-3.65, -3.87, 18.02], [-3.65, -5.16, 19.83], [-1.83, -1.29, 19.82], [-1.8, -2.58, 21.63], [-3.66, -3.84, 21.65], [-3.64, -5.52, 22.99], [-1.81, -1.39, 23.45], [-5.47, -8.1, 7.53], [-7.29, -9.1, 6.99], [-7.29, -10.3, 8.86], [-5.47, -6.44, 8.93], [-5.47, -7.74, 10.75], [-7.29, -9.03, 10.73], [-3.65, 0.0, 12.55], [-5.47, -6.44, 12.55], [-5.47, -7.73, 14.38], [-7.29, -9.02, 14.38], [-7.29, -10.31, 16.2], [-5.47, -6.44, 16.2], [-5.47, -7.73, 18.02], [-7.29, -9.02, 18.02], [-7.29, -10.31, 19.86], [-5.47, -6.45, 19.84], [-5.47, -7.76, 21.66], [-7.29, -9.05, 21.71], [-3.61, -0.09, 23.56], [-5.48, -6.47, 23.5], [-9.11, -8.1, 7.53], [-3.64, -9.1, 6.99], [-3.64, -10.3, 8.86], [-9.11, -6.44, 8.93], [-9.11, -7.74, 10.75], [-3.64, -9.03, 10.73], [-7.29, 0.0, 12.55], [-9.11, -6.44, 12.55], [-9.11, -7.73, 14.38], [-3.65, -9.02, 14.38], [-3.65, -10.31, 16.2], [-9.11, -6.44, 16.2], [-9.11, -7.73, 18.02], [-3.65, -9.02, 18.02], [-7.29, -0.01, 19.82], [-9.11, -6.45, 19.83], [-9.1, -7.79, 21.64], [-3.65, -9.04, 21.6], [-0.06, -0.01, 23.44], [-9.11, -6.55, 23.48], [-1.93, -1.64, 43.41], [-3.14, -3.71, 42.65], [-4.36, -1.64, 41.85], [-3.13, -3.71, 40.19], [-4.36, -1.64, 39.39], [-1.93, -1.64, 38.59], [-4.35, -1.64, 36.91], [-1.92, -1.64, 36.11], [-3.14, -3.71, 35.31], [-1.92, -1.64, 33.63], [-3.14, -3.71, 32.83], [-4.36, -1.64, 32.04], [-3.13, -3.71, 30.35], [-4.39, -1.63, 29.6], [-2.03, -1.67, 28.83], [-4.52, -1.45, 27.0], [-2.18, -1.83, 26.43], [-3.21, -4.03, 26.22], [-5.57, -3.7, 43.41], [-6.79, -5.77, 42.65], [-8.01, -3.71, 41.85], [-6.78, -5.77, 40.19], [-8.0, -3.71, 39.39], [-5.57, -3.71, 38.59], [-7.99, -3.71, 36.91], [-5.57, -3.71, 36.11], [-6.79, -5.77, 35.31], [-5.56, -3.71, 33.63], [-6.78, -5.77, 32.83], [-8.0, -3.71, 32.04], [-6.78, -5.77, 30.35], [-7.98, -3.69, 29.62], [-5.46, -3.69, 28.7], [-7.84, -3.42, 27.15], [-5.57, -3.6, 26.21], [-7.39, -4.36, 24.66], [-5.57, -7.83, 43.41], [-6.79, -9.89, 42.65], [-8.01, -7.83, 41.85], [-6.78, -9.89, 40.19], [-8.0, -7.83, 39.39], [-5.57, -7.83, 38.59], [-7.99, -7.83, 36.91], [-5.57, -7.83, 36.11], [-6.79, -9.89, 35.31], [-5.56, -7.83, 33.63], [-6.78, -9.89, 32.83], [-8.0, -7.83, 32.04], [-6.78, -9.89, 30.35], [-7.98, -7.84, 29.58], [-5.51, -7.89, 28.75], [-7.8, -7.97, 27.07], [-5.46, -8.04, 26.25], [-7.14, -9.64, 24.91], [-9.22, -5.77, 43.41], [-3.14, -7.83, 42.65], [-4.36, -5.77, 41.85], [-3.13, -7.83, 40.19], [-4.36, -5.77, 39.39], [-9.22, -5.77, 38.59], [-4.35, -5.77, 36.91], [-9.21, -5.77, 36.11], [-3.14, -7.83, 35.31], [-9.21, -5.77, 33.63], [-3.14, -7.83, 32.83], [-4.36, -5.77, 32.04], [-3.13, -7.83, 30.35], [-4.36, -5.8, 29.54], [-9.18, -5.72, 28.78], [-6.16, -5.8, 26.83], [-8.73, -5.72, 26.43], [-3.2, -7.43, 26.74], [-9.22, -9.89, 43.41], [-6.79, -1.64, 42.65], [-4.36, -9.89, 41.85], [-6.78, -1.64, 40.19], [-4.36, -9.89, 39.39], [-9.22, -9.89, 38.59], [-4.35, -9.89, 36.91], [-9.21, -9.89, 36.11], [-6.79, -1.64, 35.31], [-9.21, -9.89, 33.63], [-6.78, -1.64, 32.83], [-4.36, -9.89, 32.04], [-6.78, -1.64, 30.35], [-4.37, -9.9, 29.59], [-9.26, -9.86, 28.76], [-4.45, -10.19, 27.07], [-9.35, -9.62, 26.32], [-3.81, -9.37, 24.61]], "relaxed_positions_A": [[-5.47, -2.95, 7.53], [-7.29, -3.95, 6.99], [-7.29, -5.14, 8.86], [-5.47, -1.28, 8.93], [-5.47, -2.58, 10.75], [-7.29, -3.88, 10.73], [-7.29, -5.16, 12.55], [-5.47, -1.29, 12.55], [-5.47, -2.58, 14.38], [-7.29, -3.87, 14.38], [-7.29, -5.16, 16.2], [-5.47, -1.29, 16.2], [-5.47, -2.58, 18.02], [-7.29, -3.87, 18.02], [-7.28, -5.16, 19.83], [-5.46, -1.29, 19.87], [-5.5, -2.53, 21.74], [-7.29, -3.86, 21.62], [-7.34, -5.15, 23.4], [-5.49, -1.34, 23.66], [-1.82, -2.95, 7.53], [-3.64, -3.95, 6.99], [-3.64, -5.14, 8.86], [-1.82, -1.28, 8.93], [-1.82, -2.58, 10.75], [-3.64, -3.88, 10.73], [-3.65, -5.16, 12.55], [-1.82, -1.29, 12.55], [-1.82, -2.58, 14.38], [-3.65, -3.87, 14.38], [-3.65, -5.16, 16.2], [-1.82, -1.29, 16.2], [-1.82, -2.58, 18.02], [-3.65, -3.87, 18.02], [-3.65, -5.16, 19.82], [-1.83, -1.29, 19.83], [-1.8, -2.58, 21.64], [-3.66, -3.84, 21.66], [-3.63, -5.51, 23.01], [-1.8, -1.38, 23.46], [-5.47, -8.1, 7.53], [-7.29, -9.1, 6.99], [-7.29, -10.3, 8.86], [-5.47, -6.44, 8.93], [-5.47, -7.74, 10.75], [-7.29, -9.03, 10.73], [-3.65, 0.0, 12.55], [-5.47, -6.44, 12.55], [-5.47, -7.73, 14.38], [-7.29, -9.02, 14.38], [-7.29, -10.31, 16.2], [-5.47, -6.44, 16.2], [-5.47, -7.73, 18.02], [-7.29, -9.02, 18.02], [-7.29, -10.31, 19.86], [-5.47, -6.45, 19.85], [-5.48, -7.75, 21.67], [-7.28, -9.05, 21.73], [-3.59, -0.08, 23.59], [-5.48, -6.44, 23.53], [-9.11, -8.1, 7.53], [-3.64, -9.1, 6.99], [-3.64, -10.3, 8.86], [-9.11, -6.44, 8.93], [-9.11, -7.74, 10.75], [-3.64, -9.03, 10.73], [-7.29, 0.0, 12.55], [-9.11, -6.44, 12.55], [-9.11, -7.73, 14.38], [-3.65, -9.02, 14.38], [-3.65, -10.31, 16.2], [-9.11, -6.44, 16.2], [-9.11, -7.73, 18.02], [-3.65, -9.02, 18.02], [-7.29, -0.01, 19.83], [-9.11, -6.45, 19.85], [-9.1, -7.79, 21.64], [-3.65, -9.03, 21.62], [-0.07, 0.01, 23.46], [-9.12, -6.56, 23.51], [-1.93, -1.63, 43.4], [-3.14, -3.69, 42.63], [-4.36, -1.63, 41.83], [-3.13, -3.69, 40.17], [-4.36, -1.63, 39.37], [-1.93, -1.63, 38.57], [-4.35, -1.63, 36.89], [-1.92, -1.63, 36.09], [-3.14, -3.69, 35.29], [-1.92, -1.63, 33.61], [-3.14, -3.69, 32.82], [-4.36, -1.63, 32.02], [-3.13, -3.69, 30.34], [-4.39, -1.62, 29.56], [-2.02, -1.65, 28.83], [-4.52, -1.44, 27.02], [-2.19, -1.8, 26.41], [-3.22, -4.02, 26.35], [-5.57, -3.69, 43.4], [-6.79, -5.75, 42.63], [-8.01, -3.69, 41.83], [-6.78, -5.75, 40.17], [-8.0, -3.69, 39.37], [-5.57, -3.69, 38.57], [-7.99, -3.69, 36.89], [-5.57, -3.69, 36.09], [-6.79, -5.75, 35.29], [-5.56, -3.69, 33.61], [-6.78, -5.75, 32.82], [-8.0, -3.69, 32.02], [-6.78, -5.75, 30.34], [-7.97, -3.67, 29.58], [-5.48, -3.66, 28.71], [-7.84, -3.39, 27.15], [-5.58, -3.59, 26.2], [-7.41, -4.36, 24.7], [-5.57, -7.81, 43.4], [-6.79, -9.88, 42.63], [-8.01, -7.82, 41.83], [-6.78, -9.88, 40.17], [-8.0, -7.82, 39.37], [-5.57, -7.82, 38.57], [-7.99, -7.82, 36.89], [-5.57, -7.82, 36.09], [-6.79, -9.88, 35.29], [-5.56, -7.82, 33.61], [-6.78, -9.88, 32.82], [-8.0, -7.82, 32.02], [-6.78, -9.88, 30.34], [-7.98, -7.82, 29.54], [-5.54, -7.89, 28.76], [-7.79, -7.95, 27.05], [-5.45, -8.02, 26.22], [-7.12, -9.66, 24.97], [-9.22, -5.75, 43.4], [-3.14, -7.82, 42.63], [-4.36, -5.75, 41.83], [-3.13, -7.81, 40.17], [-4.36, -5.75, 39.37], [-9.22, -5.75, 38.57], [-4.35, -5.75, 36.89], [-9.21, -5.75, 36.09], [-3.14, -7.82, 35.29], [-9.21, -5.75, 33.61], [-3.14, -7.82, 32.82], [-4.36, -5.75, 32.02], [-3.13, -7.82, 30.34], [-4.36, -5.79, 29.44], [-9.16, -5.7, 28.8], [-6.15, -5.78, 26.93], [-8.72, -5.7, 26.44], [-3.22, -7.41, 26.87], [-9.22, -9.88, 43.4], [-6.79, -1.63, 42.63], [-4.36, -9.88, 41.83], [-6.78, -1.63, 40.17], [-4.36, -9.88, 39.37], [-9.22, -9.88, 38.57], [-4.35, -9.88, 36.89], [-9.21, -9.88, 36.09], [-6.79, -1.63, 35.29], [-9.21, -9.88, 33.61], [-6.78, -1.63, 32.82], [-4.36, -9.88, 32.02], [-6.78, -1.63, 30.34], [-4.36, -9.89, 29.55], [-9.25, -9.84, 28.76], [-4.45, -10.18, 27.08], [-9.35, -9.6, 26.31], [-3.82, -9.35, 24.64]], "largest_force_eV_per_A": 0.079}, "notes_on_the_results": {"warnings": ["The joined cell has rearranged, moving an atom of F in SrF₂ by 2.8 Å, and another search could end elsewhere."]}, "run_times": ["structure search with the learned potential PET-MAD and D3 (170 atoms): 445 s on 16 vCPUs (AMD EPYC).", "r²SCAN+rVV10 potentials and edges of a bulk crystal in our DFT code, 2 runs (2 to 3 atoms): 5 to 8 s each on 16 vCPUs (Intel Xeon).", "HSE06 band edges of a bulk crystal in our DFT code, 2 runs (2 to 3 atoms): 9 s each on 16 vCPUs (AMD EPYC, Intel Xeon).", "r²SCAN+rVV10 relaxation of a slab in our DFT code, 3 runs (80 to 170 atoms): 68 to 545 s each on 16 vCPUs (Intel Xeon).", "r²SCAN+rVV10 single point of a slab in our DFT code, 3 runs (80 to 170 atoms): 51 to 494 s each on 16 vCPUs (Intel Xeon)."]}